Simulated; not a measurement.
{"formula": "KTc2O2F9", "space_group": "P2/c", "property": "Bader charges", "method": {"name": "r²SCAN+rVV10, with Bader's analysis of the density", "program": "our DFT code", "known_error": "In our tests on over 100 crystals, our DFT code's and VASP's mean charges of an element differed by 0.01 e in the median, and by about 0.3 e at most, in perchlorates, where our DFT code's match a calculation with all the electrons."}, "notes": ["Sites are numbered by element in the order of the structure's list, and are given only where an element's atoms differ by 0.05 e or more.", "A Bader charge is not an oxidation state: in a salt it's usually smaller, and in an alloy it also counts how the atoms share the space.", "Our own script averages the atoms' charges, and gives any maximum of the density on a bond between two like atoms of a non-metal or metalloid to those atoms.", "The remaining notes are on the crystal's structure and ground state.", "Without a U, the gap in r²SCAN+rVV10 of a compound with moments on an open d shell can be several times too narrow.", "r²SCAN+rVV10 can choose the wrong magnetic order, or give one to a crystal that really has none."], "caution": "The crystal's structure or ground state is in some doubt; see the notes after the results.", "values": {"mean_charges_e": {"K": 0.93, "Tc": 2.79, "O": -0.54, "F": -0.6}, "charges_of_unlike_sites_e": {"F1": -0.74, "F2": -0.59, "F3": -0.59, "F4": -0.58, "F5": -0.58}, "mean_basin_volumes_Å3": {"K": 18.1, "Tc": 8.9, "O": 14.7, "F": 13.6}}, "structure": {"cell": {"a": 5.414, "b": 4.926, "c": 14.651, "beta": 105.6}, "sites": [["K", "2e", 0, 0.1547, 0.25], ["Tc", "4g", 0.358, 0.2588, 0.6089], ["O", "4g", 0.2471, 0.3875, 0.5033], ["F", "2f", 0.5, 0.9017, 0.25], ["F", "4g", 0.1076, 0.3802, 0.666], ["F", "4g", 0.1875, 0.0751, 0.0942], ["F", "4g", 0.3517, 0.0758, 0.9041], ["F", "4g", 0.4275, 0.4582, 0.3344]], "relaxed_in": "r²SCAN+rVV10", "starting_structure": "a guess, made by putting other elements into another crystal's structure, and relaxing or resizing it with learned potentials"}, "ground_state": {"method": "r²SCAN+rVV10", "program": "our DFT code", "energy_above_hull_meV_per_atom": 0, "magnetic_order": "ferromagnetic", "kind_of_order_is_decided_in_this_method": false}, "notes_on_the_results": {"notes": ["The remaining notes are on the crystal's structure and ground state.", "The magnetic order is undecided, since the lowest states are too close to rank with confidence.", "The gap depends on the order: in r²SCAN+rVV10 and on the same k-points, another state, with opposed spins and no net moment, has a gap that is 0.14 eV wider."]}, "run_times": {"this_property": ["Our DFT code, r²SCAN+rVV10 single point with Bader charges (28 atoms, 120 k-points, spin-polarised): 70 s on 16 vCPUs (Intel Xeon)."]}}